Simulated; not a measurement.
{"formula": "CaMgP2O7", "space_group": "P-1", "property": "phonon spectrum", "method": {"name": "harmonic phonons by finite displacements in r²SCAN", "program": "The DFT code for the forces and phonopy 4.13 for the interpolation, with our own scripts for the force constants and sums", "known_error": "In our tests of r²SCAN on insulators without moments, the highest optical frequency at Γ, without any longitudinal shift, was typically 1.3% from the measured one (91 crystals) and the entropy at 298 K 1.2% (62), with nine in ten within about 6 and 4%, but one soft polar mode was 30% too low."}, "notes": ["The force constants are from frozen waves at 8 distinct wavevectors, on a superlattice that is at least 12 Å across.", "The LO–TO splitting is from Born charges and ε∞ found by perturbation theory with r²SCAN.", "The optical frequencies at Γ are without the shift of the longitudinal modes.", "The sums over the modes are given whether or not the crystal survives to each temperature, and leave out anharmonicity and thermal expansion.", "An instability between the calculated wavevectors could be missed, as could a weak one to a uniform strain.", "The Debye temperature is that of a Debye spectrum with the same mean frequency, and can lie far from the usual one, which rests on the sound waves.", "The dispersion's lines are in the reciprocal axes of the conventional cell, and run from Γ up to the wave that doubles the primitive cell. A point with * is interpolated, which is least sure for the lowest branches, and can make a real mode imaginary. At ζ = 0 the longitudinal modes have their shift for that direction.", "Wavevectors q are in the reciprocal axes of the conventional cell.", "The remaining notes are on the crystal's structure and ground state.", "The gap in r²SCAN is typically 20 to 30% too narrow, by our tests."], "structure": {"cell": {"a": 6.437, "b": 6.531, "c": 6.622, "alpha": 66.14, "beta": 87.03, "gamma": 82.52}, "sites": [["Ca", "2i", 0.14, 0.2313, 0.3203], ["Mg", "2i", 0.3512, 0.4017, 0.7251], ["P", "2i", 0.142, 0.7307, 0.2493], ["P", "2i", 0.3709, 0.8615, 0.8276], ["O", "2i", 0.029, 0.3949, 0.7828], ["O", "2i", 0.066, 0.8838, 0.3631], ["O", "2i", 0.2195, 0.8947, 0.0169], ["O", "2i", 0.2716, 0.7066, 0.7534], ["O", "2i", 0.3283, 0.5542, 0.3646], ["O", "2i", 0.3743, 0.1023, 0.6575], ["O", "2i", 0.4158, 0.244, 0.063]], "relaxed_in": "r²SCAN", "starting_structure": "a guess, made by putting other elements into another crystal's structure, and relaxing or resizing it with learned potentials"}, "values": {"has_imaginary_modes": false, "highest_frequency_cm-1": 1245, "optical_frequencies_at_gamma_cm-1": [86, 111, 122, 125, 131, 142, 163, 169, 181, 188, 191, 209, 216, 218, 229, 240, 250, 254, 264, 283, 290, 291, 295, 299, 314, 336, 337, 356, 365, 369, 379, 406, 413, 429, 442, 490, 490, 528, 536, 544, 549, 551, 562, 567, 593, 610, 618, 737, 758, 947, 947, 1010, 1034, 1048, 1049, 1071, 1080, 1100, 1115, 1148, 1155, 1175, 1185], "highest_longitudinal_frequency_at_gamma_cm-1": 1244, "frequencies_at_zone_boundary_cm-1": {"q = (0, 1/2, 1/2)": [47, 93, 119, 122, 130, 143, 157, 158, 169, 172, 177, 181, 186, 199, 207, 210, 226, 234, 245, 251, 257, 261, 275, 276, 288, 298, 307, 313, 324, 330, 347, 355, 366, 380, 413, 415, 439, 442, 497, 500, 526, 534, 534, 547, 564, 579, 582, 594, 612, 616, 748, 757, 947, 954, 1018, 1033, 1053, 1055, 1074, 1077, 1103, 1103, 1155, 1162, 1202, 1236], "q = (0, 0, 1/2)": [76, 86, 99, 102, 125, 131, 137, 142, 150, 160, 165, 177, 186, 190, 195, 198, 213, 232, 243, 245, 254, 262, 275, 285, 294, 296, 307, 310, 332, 335, 356, 357, 378, 392, 408, 424, 442, 443, 487, 496, 521, 537, 545, 547, 552, 566, 594, 596, 621, 622, 745, 755, 952, 984, 1018, 1024, 1046, 1066, 1075, 1080, 1106, 1143, 1147, 1162, 1186, 1191], "q = (1/2, 1/2, 0)": [76, 85, 112, 123, 130, 139, 146, 158, 159, 175, 183, 195, 196, 199, 220, 221, 222, 227, 236, 242, 255, 262, 276, 279, 282, 299, 308, 313, 320, 342, 358, 374, 383, 393, 409, 411, 431, 433, 487, 490, 525, 533, 545, 549, 558, 570, 579, 593, 617, 622, 746, 756, 959, 966, 1006, 1031, 1048, 1050, 1068, 1072, 1096, 1107, 1163, 1190, 1206, 1209], "q = (1/2, 0, 0)": [77, 84, 95, 100, 118, 123, 130, 157, 158, 161, 167, 170, 183, 185, 194, 205, 211, 225, 235, 254, 260, 272, 275, 291, 298, 306, 314, 316, 322, 354, 362, 371, 374, 383, 414, 414, 427, 433, 485, 495, 529, 531, 544, 554, 557, 566, 596, 600, 616, 618, 739, 758, 949, 955, 1022, 1033, 1048, 1049, 1064, 1099, 1127, 1133, 1150, 1172, 1177, 1196], "q = (0, 1/2, 0)": [82, 84, 95, 104, 104, 134, 139, 157, 160, 177, 180, 181, 197, 198, 214, 218, 235, 237, 247, 256, 256, 262, 272, 282, 283, 298, 307, 307, 334, 340, 356, 362, 372, 382, 410, 416, 429, 431, 492, 503, 529, 540, 541, 547, 560, 562, 576, 586, 612, 625, 750, 753, 956, 957, 1019, 1024, 1048, 1050, 1074, 1088, 1093, 1103, 1156, 1172, 1209, 1228], "q = (1/2, 0, 1/2)": [84, 88, 103, 103, 106, 118, 138, 143, 147, 152, 171, 180, 183, 205, 205, 224, 226, 239, 241, 242, 247, 256, 266, 290, 296, 303, 305, 308, 326, 336, 361, 361, 378, 383, 403, 428, 439, 441, 486, 500, 525, 527, 542, 545, 565, 573, 575, 590, 620, 628, 742, 759, 968, 968, 1005, 1034, 1050, 1050, 1072, 1088, 1112, 1135, 1153, 1165, 1183, 1192], "q = (1/2, 1/2, 1/2)": [85, 96, 101, 108, 124, 135, 141, 160, 160, 166, 182, 184, 193, 210, 214, 220, 229, 233, 240, 247, 258, 260, 266, 281, 287, 289, 310, 316, 329, 341, 351, 364, 369, 384, 409, 420, 442, 449, 491, 500, 526, 528, 540, 546, 554, 571, 585, 586, 618, 619, 736, 766, 952, 953, 1021, 1038, 1049, 1056, 1063, 1078, 1095, 1105, 1159, 1167, 1191, 1235]}, "dispersion_cm-1": {"(ζ, 0, 0)": {"ζ = 0": [0, 0, 0, 86, 111, 125, 127, 142, 143, 166, 169, 181, 191, 195, 209, 217, 218, 230, 240, 252, 258, 264, 287, 290, 295, 298, 302, 314, 336, 356, 362, 365, 379, 391, 406, 417, 429, 441, 490, 490, 528, 544, 544, 551, 554, 567, 593, 594, 611, 618, 739, 759, 947, 951, 1023, 1034, 1048, 1049, 1080, 1100, 1111, 1137, 1153, 1155, 1185, 1200], "ζ = 1/4*": [48, 60, 77, 97, 106, 123, 129, 145, 154, 163, 168, 177, 185, 190, 199, 205, 217, 229, 247, 256, 260, 266, 271, 294, 294, 304, 306, 316, 329, 355, 362, 371, 377, 385, 409, 416, 429, 437, 486, 494, 526, 538, 544, 549, 559, 566, 594, 597, 613, 618, 739, 758, 948, 953, 1022, 1034, 1048, 1049, 1069, 1099, 1120, 1136, 1149, 1164, 1182, 1198], "ζ = 1/2": [77, 84, 95, 100, 118, 123, 130, 157, 158, 161, 167, 170, 183, 185, 194, 205, 211, 225, 235, 254, 260, 272, 275, 291, 298, 306, 314, 316, 322, 354, 362, 371, 374, 383, 414, 414, 427, 433, 485, 495, 529, 531, 544, 554, 557, 566, 596, 600, 616, 618, 739, 758, 949, 955, 1022, 1033, 1048, 1049, 1064, 1099, 1127, 1133, 1150, 1172, 1177, 1196]}, "(0, ζ, 0)": {"ζ = 0": [0, 0, 0, 86, 111, 125, 125, 135, 142, 164, 169, 181, 188, 191, 209, 216, 218, 229, 240, 252, 257, 264, 284, 290, 292, 295, 314, 322, 336, 356, 365, 368, 379, 385, 406, 423, 429, 441, 490, 502, 528, 539, 544, 550, 557, 565, 567, 593, 617, 618, 744, 759, 947, 954, 1015, 1034, 1049, 1051, 1071, 1080, 1100, 1125, 1155, 1174, 1185, 1231], "ζ = 1/4*": [48, 61, 85, 103, 112, 114, 135, 146, 153, 167, 174, 181, 187, 202, 208, 213, 226, 232, 238, 252, 257, 265, 278, 284, 292, 299, 306, 317, 334, 354, 363, 368, 373, 379, 408, 419, 428, 438, 491, 503, 528, 540, 542, 549, 557, 566, 570, 590, 614, 622, 746, 757, 951, 955, 1016, 1031, 1049, 1050, 1071, 1085, 1097, 1113, 1158, 1168, 1199, 1230], "ζ = 1/2": [82, 84, 95, 104, 104, 134, 139, 157, 160, 177, 180, 181, 197, 198, 214, 218, 235, 237, 247, 256, 256, 262, 272, 282, 283, 298, 307, 307, 334, 340, 356, 362, 372, 382, 410, 416, 429, 431, 492, 503, 529, 540, 541, 547, 560, 562, 576, 586, 612, 625, 750, 753, 956, 957, 1019, 1024, 1048, 1050, 1074, 1088, 1093, 1103, 1156, 1172, 1209, 1228]}, "(0, 0, ζ)": {"ζ = 0": [0, 0, 0, 86, 111, 125, 130, 142, 145, 164, 169, 181, 191, 192, 209, 218, 220, 232, 240, 250, 257, 264, 288, 290, 295, 299, 313, 314, 336, 352, 356, 368, 370, 379, 406, 413, 429, 442, 490, 492, 528, 544, 548, 550, 561, 567, 593, 603, 618, 618, 737, 759, 947, 980, 1011, 1034, 1049, 1066, 1080, 1082, 1100, 1138, 1155, 1165, 1185, 1185], "ζ = 1/4*": [41, 63, 70, 104, 110, 127, 132, 140, 153, 160, 166, 174, 190, 193, 206, 211, 219, 228, 237, 248, 253, 264, 282, 290, 294, 300, 308, 316, 334, 342, 354, 361, 373, 389, 406, 421, 436, 441, 489, 494, 524, 540, 546, 549, 558, 566, 592, 600, 618, 622, 742, 757, 949, 982, 1013, 1031, 1047, 1066, 1078, 1080, 1103, 1139, 1152, 1164, 1184, 1189], "ζ = 1/2": [76, 86, 99, 102, 125, 131, 137, 142, 150, 160, 165, 177, 186, 190, 195, 198, 213, 232, 243, 245, 254, 262, 275, 285, 294, 296, 307, 310, 332, 335, 356, 357, 378, 392, 408, 424, 442, 443, 487, 496, 521, 537, 545, 547, 552, 566, 594, 596, 621, 622, 745, 755, 952, 984, 1018, 1024, 1046, 1066, 1075, 1080, 1106, 1143, 1147, 1162, 1186, 1191]}}, "density_of_states": {"bin_width_cm-1": 100, "percent_of_modes": [4, 17, 18, 13, 9, 12, 3, 3, 0, 3, 10, 7, 1]}, "mean_frequency_cm-1": 497, "mean_frequency_by_element_cm-1": {"Ca": 199, "Mg": 292, "P": 651, "O": 525}, "debye_temperature_of_the_mean_frequency_K": 954, "widest_gap_cm-1": 178, "branch_groups": [{"branches": 38, "range_cm-1": [0, 450], "kinetic_energy_percent": {"O": 58, "Ca": 16, "Mg": 15, "P": 11}}, {"branches": 2, "range_cm-1": [483, 503], "kinetic_energy_percent": {"O": 87, "P": 11}}, {"branches": 10, "range_cm-1": [520, 630], "kinetic_energy_percent": {"O": 75, "P": 23}}, {"branches": 2, "range_cm-1": [735, 766], "kinetic_energy_percent": {"O": 51, "P": 48}}, {"branches": 2, "range_cm-1": [944, 989], "kinetic_energy_percent": {"O": 84, "P": 16}}, {"branches": 2, "range_cm-1": [1005, 1038], "kinetic_energy_percent": {"O": 83, "P": 17}}, {"branches": 10, "range_cm-1": [1046, 1245], "kinetic_energy_percent": {"O": 63, "P": 37}}], "zero_point_energy_meV_per_atom": 92.5, "vibrational_free_energy_meV_per_atom": {"50 K": 92, "100 K": 91, "200 K": 84, "298 K": 71, "600 K": 0, "1000 K": -146}, "vibrational_entropy_J_per_K_mol_atoms": {"50 K": 0.8, "100 K": 3.5, "200 K": 9.9, "298 K": 15.7, "600 K": 29.0, "1000 K": 40.5}, "isochoric_heat_capacity_J_per_K_mol_atoms": {"50 K": 2.0, "100 K": 6.2, "200 K": 12.5, "298 K": 16.2, "600 K": 21.5, "1000 K": 23.5}, "isochoric_specific_heat_at_298_K_J_per_g_K": 0.749, "mean_on_site_force_constant_N_per_m": {"Ca": 120, "Mg": 135, "P": 1050, "O": 368}, "rms_displacement_along_one_axis_at_298_K_Å": {"Ca": 0.103, "Mg": 0.081, "P": 0.068, "O": 0.091}, "rms_displacement_along_one_axis_at_0_K_Å": {"Ca": 0.053, "Mg": 0.052, "P": 0.04, "O": 0.058}, "rms_displacement_by_axis_at_298_K_Å": {"Ca": {"a": 0.112, "b": 0.082, "c": 0.113}, "Mg": {"a": 0.076, "b": 0.084, "c": 0.083}, "P": {"a": 0.067, "b": 0.066, "c": 0.072}, "O": {"a": 0.09, "b": 0.088, "c": 0.096}}}, "ground_state": {"method": "r²SCAN", "program": "dft", "energy_above_hull_meV_per_atom": 0, "magnetic_order": "none"}, "notes_on_the_results": {"notes": ["The zone's boundary is listed only where a wave doubles the cell. The softest mode there has 41% of its kinetic energy on O, 37% on Ca and 15% on P."]}, "run_times": {"this_property": ["r²SCAN single point, 298 runs: from 6 s (22 atoms, 4×4×4 k-mesh) to 27 s (44 atoms, 32 k-points) on 16 vCPUs (AMD EPYC), summing to 85 min.", "r²SCAN DFPT permittivity and Born charges with their ground state (22 atoms, 48 k-points, further k-points of its own for the field's response): 15 s on 16 vCPUs (AMD EPYC).", "phonopy, phonon spectrum and thermal properties from given force constants (22 atoms): 34 s on 4 vCPUs (Intel Xeon).", "phonopy, phonon density of states from given force constants (22 atoms): 13 s on 4 vCPUs (Intel Xeon).", "phonopy, phonon dispersion from given force constants (22 atoms): 2 s on 4 vCPUs (Intel Xeon).", "Together these used 23 vCPU-hours."]}}